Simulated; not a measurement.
{"formula": "Sr2Y2Si2O", "space_group": "I4/mmm", "property": "plasma frequency and Fermi velocity", "method": {"name": "r²SCAN", "program": "The DFT code and BoltzTraP2 26.3.1", "known_error": "In our tests on 28 metals, its plasma frequencies missed the measured ones by 13% in the median and were mostly too high, most of all in the magnets Fe and FeSn, at 1.7 and 2.6 times the measured."}, "notes": ["BoltzTraP2 interpolated the bands from 1885 irreducible k-points. The sums over the Fermi surface are at 300 K, without spin–orbit coupling. The plasma frequency is Drude's, unscreened. All electrons are taken to have one mean free path λ, which isn't calculated. Correlations that make electrons heavier are left out."], "caution": "Some of these results are doubtful; see the notes after them.", "values": {"plasma_frequency_eV": 0.8, "rms_fermi_velocity_1e5_m_per_s": 2.75, "resistivity_times_mean_free_path_1e-16_ohm_m2": 246, "lowest_plasma_frequency_eV": 0.5, "highest_plasma_frequency_eV": 0.92, "resistivity_times_mean_free_path_along_best_axis_1e-16_ohm_m2": 206, "resistivity_times_mean_free_path_along_worst_axis_1e-16_ohm_m2": 399}, "structure": {"cell": {"a": 4.638, "c": 16.476}, "sites": [["Sr", "4e", 0, 0, 0.1752], ["Y", "4c", 0, 0.5, 0], ["Si", "4e", 0, 0, 0.3778], ["O", "2a", 0, 0, 0]], "relaxed_in": "r²SCAN", "starting_structure": "a guess, made by putting other elements into a known structure and scaling its cell"}, "ground_state": {"method": "r²SCAN", "program": "dft", "energy_above_hull_meV_per_atom": 0, "magnetic_order": "none"}, "notes_on_the_results": {"notes": ["The plasma frequency is 0.92 eV in the ab plane and 0.50 along c, with a root mean square of 0.80. On their own k-mesh, these sums have 0.082 states per eV and atom at the Fermi level.", "The resistivity times λ is 206 × 10⁻¹⁶ Ω m² in the ab plane and 399 along c, with a harmonic mean of 246.", "In this method it has few carriers, whose number rests on a slight overlap of the bands, so these figures are only rough.", "The remaining notes are on the crystal's structure and ground state.", "The ground state's bands, in r²SCAN, touch or overlap only slightly, and that functional can close a real gap."]}, "run_times": {"this_property": ["r²SCAN single point with band energies, 2 runs (7 atoms, 243 k-points): 11 s (bands at 48 k-points) and 11 s (bands at 108 k-points) on 4 vCPUs (AMD EPYC).", "r²SCAN single point with band energies, 7 runs (7 atoms, 243 k-points): from 6 s (bands at 278 k-points) to 12 s (bands at 1,885 k-points) on 16 vCPUs (AMD EPYC), summing to 61 s.", "BoltzTraP2, band interpolation and Boltzmann transport, 5 runs (7 atoms, 5 bands): from 3 s (48 irreducible k-points) to 28 s (1,885 irreducible k-points) on 4 vCPUs (AMD EPYC), summing to 43 s.", "Together these used 21 vCPU-minutes."]}}